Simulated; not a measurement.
{"formula": "FrYS2", "space_group": "P6_3/mmc", "property": "band gap", "method": {"name": "HSE06, without phonons or spin–orbit coupling, but for the values that name the coupling", "program": "dft", "known_error": "In our tests on 150 semiconductors to which it gave 1 to 4 eV, HSE06 missed the measured gap by 0.3 eV on average, and was up to about 1 eV too narrow in ionic ones."}, "notes": ["The change that spin–orbit coupling makes to the gap is from HSE06 made self-consistent with it.", "In our tests on 16 gaps under 4 eV, HSE06 with the coupling was 0.2 eV narrower than measured on average, and it can be 1 eV narrower in an ionic crystal.", "The remaining notes are on the crystal's structure and ground state.", "Nearly all the compounds of Fr from which the hull is built are copies of like elements' compounds, so a missing competing phase is likelier than usual."], "values": {"band_gap_eV": 3.02, "gap_type": "indirect", "valence_top_at": "Γ", "conduction_bottom_at": "M", "least_direct_gap_eV": 3.5, "least_direct_gap_at": "Γ", "band_gap_with_spin_orbit_eV": 2.94, "least_direct_gap_with_spin_orbit_eV": 3.42}, "structure": {"cell": {"a": 4.078, "c": 16.317}, "sites": [["Fr", "2c", "1/3", "2/3", 0.25], ["Y", "2a", 0, 0, 0], ["S", "4f", "1/3", "2/3", 0.5896]], "relaxed_in": "r²SCAN+rVV10", "starting_structure": "a guess, made by putting other elements into another crystal's structure, with its cell estimated from like compounds, by learned potentials and a fit to DFT's volumes"}, "ground_state": {"method": "r²SCAN+rVV10", "program": "dft", "energy_above_hull_meV_per_atom": 0, "band_gap_eV": 2.45, "band_gap_with_spin_orbit_eV": 2.39, "magnetic_order": "none"}, "run_times": {"this_property": ["HSE06 single point, 2 runs (8 atoms): 7 s (16 k-points) and 13 s (72 k-points) on 16 vCPUs (Intel Xeon).", "HSE06+SOC single point (8 atoms, 16 k-points): 1.7 min on 16 vCPUs (Intel Xeon).", "Together these used 33 vCPU-minutes."]}}